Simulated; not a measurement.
{"material": "I4/mmm Ba₂ZrO₄(001) on I4/mmm Ca₂ZnN₂(001)", "family": "junctions of semiconductors and insulators", "design": {"substrate": "Ca2ZnN2", "film": "Ba2ZrO4", "fit": 1}, "method": "One abrupt interface between two stoichiometric slabs in vacuum, at 0 K, with the film strained to the substrate. Indices are on the axes of each space group's standard setting. Each crystal was relaxed beforehand in r²SCAN+rVV10 in VASP. The learned potential PET-MAD ranked its faces and endings, and with D3 chose the arrangement, and but for magnetic metals and some other magnets set the film's thinning and inner displacements and each slab's far face, which DFT holds as they are. r²SCAN+rVV10 in our DFT code (PAW, 480 eV, dipole correction) relaxed up to 6 Å on each side of the interface, and the same atoms of each slab alone, for up to three pairs of endings. The values are those of the pair with the highest work of separation less the cost of its two cuts, which is the potential's less what the bare slabs gain in DFT. Band edges are those of the unstrained bulk crystals in HSE06, plus any spin–orbit shift from r²SCAN in VASP, lined up by the atoms' potentials in each slab's middle, and followed to the interface along any field there.", "check_against_measurements": {"summary": "The valence offsets were compared with published measurements on 103 pairs, whatever face was measured, and the conduction offsets on 40, many of them derived from measured gaps. They were 0.91 and 0.93 eV off (root mean square). Half of the valence offsets were within 0.38 eV, but 19 missed by over 1 eV, and the worst by 3.9 eV. Sorted afterwards, those with a face that is said to be made neutral by a partly filled plane, or with a warning of a field, did no better than predicting no change, and those with a gap of over 6 eV were about 1.2 eV off. The work and the dipole are unchecked. About a fifth of the library was added after this comparison: most of its magnets, ordered alloys and semimetals, every crystal of over 24 atoms, and those with Pr, Nd or a noble gas.", "properties": {"valence offset": {"bar": "missed, with a mean error in a change of 0.92 eV, against a bar of 0.35 and 1.76 for predicting no change", "least_change_taken_as_resolved": "0.95 eV"}, "conduction offset": {"bar": "missed, with a mean error in a change of 0.70 eV, against a bar of 0.35 and 1.42 for predicting no change", "least_change_taken_as_resolved": "0.95 eV"}}}, "known_limit": "Our DFT code often warns that a k-mesh, which is shifted off Γ, lacks the crystal's symmetry. For 107 bulk crystals with that warning, the HSE06 gaps were within 0.1 eV of VASP's. Its effect on the slabs is untested.", "warnings": ["Nothing tests how far the two crystals would react in time, or whether this interface could be grown. Other faces, endings or oxygen contents can give very different values."], "substrate": {"formula": "Ca2ZnN2", "space_group": "I4/mmm", "lattice_lengths_A": [3.563, 3.563, 12.53], "face": "(001)", "cells_in_the_ending": 1, "outer_planes_before_relaxing": "CaN, Zn at 2.0 Å", "on_the_relaxed_bare_face": "each element's outermost atom lies at a depth of 0.0 Å for Ca, 0.2 Å for N and 2.0 Å for Zn", "hse06_gap_eV": 1.6, "r2scan_rvv10_gap_without_spin_orbit_coupling_eV": 0.94, "spin_orbit_coupling_included": true, "bare_ionisation_energy_eV": 2.53, "bare_electron_affinity_eV": 0.93}, "film": {"formula": "Ba2ZrO4", "space_group": "I4/mmm", "lattice_lengths_A": [4.182, 4.182, 13.431], "face": "(001)", "cells_in_the_ending": 1, "outer_planes_before_relaxing": "BaO, ZrO₂ at 2.1 Å", "on_the_relaxed_bare_face": "each element's outermost atom lies at a depth of 0.0 Å for Ba, 0.0 Å for O and 2.1 Å for Zr", "note": "The lattice lengths are the unstrained crystal's, and the bare levels the strained film's.", "hse06_gap_eV": 4.61, "r2scan_rvv10_gap_without_spin_orbit_coupling_eV": 3.61, "spin_orbit_coupling_included": true, "bare_ionisation_energy_eV": 4.37, "bare_electron_affinity_eV": -0.24}, "fit": "4 cells of Ba₂ZrO₄(001) on 5 of Ca₂ZnN₂(001), with [100] along [2-10], in 63.5 Å² and 184 atoms; the film is strained by −4.7% and −4.7% in the plane and +3.7% along its normal", "values": {"valence_offset_eV": -2.49, "conduction_offset_eV": 0.52, "work_of_separation_J_per_m2": 0.64, "shortest_distance_across_A": 2.39, "interface_dipole_eV": -0.65, "alignment": "straddling (type I), with the lower conduction edge in Ca₂ZnN₂ and the higher valence edge in Ca₂ZnN₂"}, "standard_errors": {}, "definitions": {"valence_offset_eV": "The film's valence edge less the substrate's.", "conduction_offset_eV": "The film's conduction edge less the substrate's.", "work_of_separation_J_per_m2": "The energy to part the interface into two relaxed slabs, with the film still strained.", "shortest_distance_across_A": "The shortest distance between an atom of the substrate and one of the film.", "interface_dipole_eV": "How far joining raises the film's levels against the substrate's, from where a common vacuum level puts them."}, "search": ["the learned potential PET-MAD, with D3's dispersion, relaxed 32 placings, and has a work of separation of 0.67 J/m² for this one", "Ca₂ZnN₂ ends, before relaxing and in one cell of its face, in CaN, Zn at 2.0 Å", "Ba₂ZrO₄ ends, before relaxing and in one cell of its face, in BaO, ZrO₂ at 2.1 Å"], "other_endings": [], "bonding": "shortest distance across 2.39 Å (O–Ca, the film's atom first); contacts within 1.17 times their covalent radii and 0.7 Å of both atoms' shortest: O–Ca 6.3 per nm² at 2.39 Å, Ba–N 7.9 per nm² at 2.81–3.22 Å, Ba–Ca 1.6 per nm² at 3.17 Å", "structure": {"cell_A": [[3.563, 7.127, 0.0], [-7.127, 3.563, 0.0], [0.0, 0.0, 57.6]], "symbols": "Ca N Zn N Ca Ca N Zn N Ca Ca N Zn N Ca Ca N Zn N Ca Ca N Zn N Ca Ca N Zn N Ca Ca N Zn N Ca Ca N Zn N Ca Ca N Zn N Ca Ca N Zn N Ca Ca N Zn N Ca Ca N Zn N Ca Ca N Zn N Ca Ca N Zn N Ca Ca N Zn N Ca Ca N Zn N Ca Ca N Zn N Ca Ca N Zn N Ca Ca N Zn N Ca Ca N Zn N Ca O Ba Zr O O Ba O O Ba Zr O O Ba O O Ba Zr O O Ba O O Ba Zr O O Ba O O Ba Zr O O Ba O O Ba Zr O O Ba O O Ba Zr O O Ba O O Ba Zr O O Ba O O Ba Zr O O Ba O O Ba Zr O O Ba O O Ba Zr O O Ba O O Ba Zr O O Ba O", "substrate_atoms": 100, "positions_from_the_learned_potential_A": [[-3.56, 3.56, 7.01], [-1.78, 5.35, 7.25], [-1.78, 5.35, 9.07], [-1.78, 5.34, 10.89], [-3.56, 3.56, 11.1], [-1.78, 5.34, 13.26], [-0.0, 7.13, 13.48], [-3.56, 3.56, 15.3], [-3.56, 3.56, 17.13], [-1.78, 5.34, 17.34], [-3.56, 3.56, 19.53], [-1.78, 5.34, 19.74], [-1.78, 5.34, 21.57], [-1.78, 5.34, 23.39], [-3.56, 3.56, 23.61], [-1.81, 5.35, 25.77], [-0.01, 7.1, 25.98], [-3.77, 3.48, 27.79], [-3.68, 3.21, 29.58], [-2.28, 4.95, 30.02], [-3.56, 7.13, 7.01], [-1.78, 8.91, 7.25], [-1.78, 8.91, 9.07], [-1.78, 8.91, 10.89], [-3.56, 7.13, 11.1], [-1.78, 8.91, 13.26], [-3.56, 3.56, 13.48], [-3.56, 7.13, 15.3], [-3.56, 7.13, 17.13], [-1.78, 8.91, 17.34], [-3.56, 7.13, 19.53], [-1.78, 8.91, 19.74], [-1.78, 8.91, 21.57], [-1.78, 8.91, 23.39], [-3.56, 7.13, 23.61], [-1.78, 8.88, 25.77], [-3.59, 3.57, 25.98], [-3.56, 7.12, 27.85], [-3.55, 7.12, 29.69], [-1.38, 8.39, 30.02], [-7.13, 3.56, 7.01], [-5.35, 5.35, 7.25], [-5.34, 5.35, 9.07], [-5.34, 5.34, 10.89], [-3.56, 10.69, 11.1], [-5.34, 5.34, 13.26], [-3.56, 7.13, 13.48], [-7.13, 3.56, 15.3], [-7.13, 3.56, 17.13], [-5.34, 5.34, 17.34], [-7.13, 3.56, 19.53], [-5.34, 5.34, 19.74], [-5.34, 5.34, 21.57], [-5.34, 5.34, 23.39], [-7.13, 3.56, 23.61], [-5.34, 5.37, 25.77], [-3.56, 7.13, 26.02], [-6.91, 3.64, 27.79], [0.14, 0.35, 29.58], [-5.72, 5.85, 30.02], [0.0, 3.56, 7.01], [1.78, 5.35, 7.25], [1.78, 5.35, 9.07], [1.78, 5.34, 10.89], [0.0, 3.56, 11.1], [1.78, 5.34, 13.26], [3.56, 7.13, 13.48], [0.0, 3.56, 15.3], [0.0, 3.56, 17.13], [1.78, 5.34, 17.34], [0.0, 3.56, 19.53], [1.78, 5.34, 19.74], [1.78, 5.34, 21.57], [1.78, 5.34, 23.39], [0.0, 3.56, 23.61], [1.81, 5.34, 25.77], [-7.11, 3.55, 25.98], [-0.07, 3.77, 27.79], [-0.33, 3.69, 29.58], [2.31, 5.73, 30.02], [0.0, 7.13, 7.01], [-1.78, 1.78, 7.25], [-1.78, 1.78, 9.07], [-1.78, 1.78, 10.89], [0.0, 7.13, 11.1], [-1.78, 1.78, 13.26], [-0.0, 3.56, 13.48], [0.0, 7.13, 15.3], [0.0, 7.13, 17.13], [-1.78, 1.78, 17.34], [0.0, 7.13, 19.53], [-1.78, 1.78, 19.74], [-1.78, 1.78, 21.57], [-1.78, 1.78, 23.39], [0.0, 7.13, 23.61], [-1.78, 1.78, 25.72], [0.01, 3.58, 25.98], [0.09, 6.92, 27.78], [0.37, 7.0, 29.57], [-1.77, 1.78, 29.11], [-0.87, 8.0, 50.59], [-1.76, 1.77, 50.54], [-0.87, 8.0, 48.47], [0.9, 7.09, 48.47], [-3.56, 2.66, 48.48], [-1.77, 1.77, 46.37], [-0.87, 8.0, 46.28], [-1.76, 1.76, 43.69], [-0.87, 8.0, 43.6], [-1.76, 1.76, 41.51], [-3.54, 2.65, 41.51], [0.91, 7.11, 41.51], [-0.87, 8.0, 39.42], [-1.76, 1.76, 39.34], [-0.85, 8.05, 36.67], [-1.77, 1.77, 36.65], [-0.87, 8.02, 34.49], [0.69, 6.72, 34.45], [-3.11, 2.45, 34.41], [-1.76, 1.76, 32.27], [-0.98, 8.06, 32.35], [-2.65, 4.44, 50.59], [0.02, 5.33, 50.54], [-2.66, 4.44, 48.47], [-0.88, 3.53, 48.47], [-1.78, 6.22, 48.48], [0.02, 5.33, 46.37], [-2.65, 4.44, 46.28], [0.02, 5.33, 43.69], [-2.65, 4.44, 43.6], [0.02, 5.33, 41.51], [-1.76, 6.22, 41.51], [-0.87, 3.54, 41.51], [-2.65, 4.44, 39.42], [0.02, 5.32, 39.34], [-2.65, 4.4, 36.67], [0.01, 5.33, 36.63], [-2.63, 4.43, 34.5], [-0.66, 3.94, 34.45], [-2.13, 6.42, 34.61], [0.02, 5.32, 32.27], [-2.58, 4.56, 32.35], [2.69, 6.22, 50.59], [-5.32, 3.55, 50.54], [2.69, 6.22, 48.47], [-2.67, 8.88, 48.47], [0.0, 0.88, 48.48], [-5.33, 3.55, 46.37], [2.69, 6.22, 46.28], [-5.33, 3.54, 43.69], [2.69, 6.22, 43.6], [-5.33, 3.54, 41.51], [0.02, 0.87, 41.51], [-2.65, 8.89, 41.51], [2.69, 6.22, 39.42], [-5.33, 3.54, 39.34], [2.67, 6.26, 36.66], [-5.32, 3.55, 36.66], [2.67, 6.22, 34.5], [-2.47, 9.3, 34.49], [-0.42, 1.08, 34.4], [-5.33, 3.55, 32.3], [2.62, 6.1, 32.35], [0.91, 2.66, 50.59], [-3.54, 7.12, 50.54], [0.91, 2.66, 48.47], [-4.45, 5.31, 48.47], [1.79, 4.44, 48.48], [-3.55, 7.11, 46.37], [0.91, 2.66, 46.28], [-3.54, 7.11, 43.69], [0.91, 2.66, 43.6], [-3.54, 7.11, 41.51], [1.8, 4.43, 41.51], [-4.43, 5.32, 41.51], [0.91, 2.65, 39.42], [-3.54, 7.11, 39.34], [0.88, 2.61, 36.67], [-3.54, 7.12, 36.68], [0.91, 2.63, 34.51], [-4.62, 4.92, 34.49], [-4.96, 7.81, 34.6], [-3.55, 7.11, 32.5], [1.01, 2.61, 32.35]], "relaxed_positions_A": [[-3.56, 3.56, 7.01], [-1.78, 5.35, 7.25], [-1.78, 5.35, 9.07], [-1.78, 5.34, 10.89], [-3.56, 3.56, 11.1], [-1.78, 5.34, 13.26], [0.0, 7.13, 13.48], [-3.56, 3.56, 15.3], [-3.56, 3.56, 17.13], [-1.78, 5.34, 17.34], [-3.56, 3.56, 19.53], [-1.78, 5.34, 19.74], [-1.78, 5.34, 21.57], [-1.78, 5.34, 23.39], [-3.56, 3.56, 23.61], [-1.81, 5.34, 25.79], [-0.0, 7.1, 25.98], [-3.78, 3.5, 27.8], [-3.67, 3.23, 29.6], [-2.25, 4.96, 30.04], [-3.56, 7.13, 7.01], [-1.78, 8.91, 7.25], [-1.78, 8.91, 9.07], [-1.78, 8.91, 10.89], [-3.56, 7.13, 11.1], [-1.78, 8.91, 13.26], [-3.56, 3.56, 13.48], [-3.56, 7.13, 15.3], [-3.56, 7.13, 17.13], [-1.78, 8.91, 17.34], [-3.56, 7.13, 19.53], [-1.78, 8.91, 19.74], [-1.78, 8.91, 21.57], [-1.78, 8.91, 23.39], [-3.56, 7.13, 23.61], [-1.77, 8.88, 25.79], [-3.58, 3.56, 25.99], [-3.56, 7.12, 27.87], [-3.55, 7.12, 29.71], [-1.39, 8.42, 30.04], [-7.13, 3.56, 7.01], [-5.35, 5.35, 7.25], [-5.34, 5.35, 9.07], [-5.34, 5.34, 10.89], [-3.56, 10.69, 11.1], [-5.34, 5.34, 13.26], [-3.56, 7.13, 13.48], [-7.13, 3.56, 15.3], [-7.13, 3.56, 17.13], [-5.34, 5.34, 17.34], [-7.13, 3.56, 19.53], [-5.34, 5.34, 19.74], [-5.34, 5.34, 21.57], [-5.34, 5.34, 23.39], [-7.13, 3.56, 23.61], [-5.35, 5.37, 25.79], [-3.56, 7.13, 26.05], [-6.9, 3.62, 27.8], [0.12, 0.33, 29.6], [-5.72, 5.82, 30.04], [0.0, 3.56, 7.01], [1.78, 5.35, 7.25], [1.78, 5.35, 9.07], [1.78, 5.34, 10.89], [0.0, 3.56, 11.1], [1.78, 5.34, 13.26], [3.56, 7.13, 13.48], [0.0, 3.56, 15.3], [0.0, 3.56, 17.13], [1.78, 5.34, 17.34], [0.0, 3.56, 19.53], [1.78, 5.34, 19.74], [1.78, 5.34, 21.57], [1.78, 5.34, 23.39], [0.0, 3.56, 23.61], [1.81, 5.35, 25.79], [-7.1, 3.56, 25.99], [-0.06, 3.78, 27.8], [-0.32, 3.67, 29.59], [2.27, 5.72, 30.03], [0.0, 7.13, 7.01], [-1.78, 1.78, 7.25], [-1.78, 1.78, 9.07], [-1.78, 1.78, 10.89], [0.0, 7.13, 11.1], [-1.78, 1.78, 13.26], [0.0, 3.56, 13.48], [0.0, 7.13, 15.3], [0.0, 7.13, 17.13], [-1.78, 1.78, 17.34], [0.0, 7.13, 19.53], [-1.78, 1.78, 19.74], [-1.78, 1.78, 21.57], [-1.78, 1.78, 23.39], [0.0, 7.13, 23.61], [-1.78, 1.78, 25.73], [0.0, 3.58, 25.98], [0.07, 6.9, 27.79], [0.34, 7.01, 29.59], [-1.77, 1.78, 29.13], [-0.88, 8.01, 50.62], [-1.77, 1.78, 50.56], [-0.88, 8.01, 48.49], [0.89, 7.1, 48.49], [-3.56, 2.67, 48.5], [-1.77, 1.77, 46.39], [-0.88, 8.01, 46.3], [-1.77, 1.77, 43.71], [-0.88, 8.01, 43.62], [-1.77, 1.77, 41.53], [-3.55, 2.66, 41.53], [0.91, 7.11, 41.53], [-0.88, 8.01, 39.44], [-1.77, 1.77, 39.36], [-0.85, 8.05, 36.69], [-1.77, 1.77, 36.65], [-0.88, 8.03, 34.51], [0.7, 6.74, 34.47], [-3.13, 2.46, 34.43], [-1.77, 1.77, 32.29], [-0.99, 8.06, 32.37], [-2.66, 4.44, 50.62], [0.02, 5.34, 50.56], [-2.66, 4.44, 48.49], [-0.89, 3.54, 48.49], [-1.78, 6.23, 48.5], [0.01, 5.34, 46.39], [-2.66, 4.45, 46.3], [0.01, 5.33, 43.71], [-2.66, 4.44, 43.62], [0.01, 5.33, 41.53], [-1.77, 6.22, 41.53], [-0.87, 3.55, 41.53], [-2.66, 4.44, 39.44], [0.01, 5.33, 39.36], [-2.65, 4.41, 36.69], [0.01, 5.33, 36.63], [-2.64, 4.44, 34.51], [-0.67, 3.93, 34.48], [-2.12, 6.41, 34.62], [0.01, 5.33, 32.31], [-2.58, 4.56, 32.37], [2.69, 6.22, 50.62], [-5.33, 3.56, 50.56], [2.68, 6.23, 48.49], [-2.67, 8.88, 48.49], [-0.0, 0.88, 48.5], [-5.33, 3.55, 46.39], [2.69, 6.23, 46.3], [-5.33, 3.55, 43.71], [2.69, 6.22, 43.62], [-5.33, 3.55, 41.53], [0.01, 0.88, 41.53], [-2.66, 8.89, 41.53], [2.69, 6.22, 39.44], [-5.33, 3.55, 39.36], [2.68, 6.26, 36.69], [-5.33, 3.55, 36.67], [2.67, 6.23, 34.52], [-2.48, 9.29, 34.51], [-0.41, 1.08, 34.43], [-5.33, 3.55, 32.33], [2.61, 6.11, 32.37], [0.91, 2.66, 50.62], [-3.55, 7.12, 50.56], [0.9, 2.66, 48.49], [-4.45, 5.32, 48.49], [1.78, 4.45, 48.5], [-3.55, 7.12, 46.39], [0.9, 2.66, 46.3], [-3.55, 7.11, 43.71], [0.91, 2.66, 43.62], [-3.55, 7.11, 41.53], [1.8, 4.44, 41.53], [-4.44, 5.33, 41.53], [0.91, 2.66, 39.44], [-3.55, 7.11, 39.36], [0.88, 2.61, 36.69], [-3.55, 7.12, 36.68], [0.9, 2.64, 34.52], [-4.62, 4.94, 34.51], [-4.98, 7.82, 34.62], [-3.55, 7.12, 32.52], [1.01, 2.61, 32.37]], "largest_force_eV_per_A": 0.013}, "notes_on_the_results": {"warnings": ["In the slab of Ba₂ZrO₄, the elements' potentials have shifted from the bulk's by amounts that differ by 0.69 eV, and their mean places its edges."]}, "run_times": ["structure search with the learned potential PET-MAD and D3 (184 atoms): 309 s on 16 vCPUs (AMD EPYC).", "r²SCAN+rVV10 potentials and edges of a bulk crystal in our DFT code, 2 runs (5 to 7 atoms): 7 to 8 s each on 16 vCPUs (AMD EPYC, Intel Xeon).", "HSE06 band edges of a bulk crystal in our DFT code, 2 runs (5 to 7 atoms): 6 to 9 s each on 16 vCPUs (AMD EPYC).", "r²SCAN+rVV10 relaxation of a slab in our DFT code, 3 runs (84 to 184 atoms): 59 to 523 s each on 16 vCPUs (AMD EPYC).", "r²SCAN+rVV10 single point of a slab in our DFT code (184 atoms): 296 s on 60 vCPUs (Intel Xeon).", "r²SCAN+rVV10 single point of a slab in our DFT code, 2 runs (84 to 100 atoms): 58 to 115 s each on 16 vCPUs (AMD EPYC)."]}